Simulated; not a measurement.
{"title": "Ordered monolayers of R–OH (R = dodecyl) on bare β-Ga₂O₃(010)", "method": "Plane-wave PAW DFT in VASP 6.6.1, at 0 K with no vibrations. rev-vdW-DF2 relaxed the structures, and r²SCAN+rVV10, optB88-vdW and BEEF-vdW are single points on those. The three vdW-DFs use VASP's recommended PAW datasets at 500 eV, and r²SCAN+rVV10 harder ones at 600 eV. The single points have real-space projectors, a dipole correction and on a metal a finer mesh of k-points than the relaxations. Smearing is Gaussian, of 0.15 eV on a metal and otherwise 0.03, and energies are extrapolated to none. At each density, rigid molecules with extended chains were packed from random starts, the learned potential PET-MAD-S with D3 relaxed and varied the best of those, and DFT relaxed the lowest few. The free molecule is the lowest of up to four conformers, with its chain extended. A second search on the potential began from the lowest arrangements of the heads and their protons that it had found with ethyl tails.", "known_errors": "This kind of calculation missed our marks against measured monolayers, each of which was compared at its measured density, or else at the one with the lowest energy per molecule. For 33 layers the change of work function was off by 0.5 to 0.6 eV (69 to 87%, by the functional), mostly too negative, which is about as poor as guessing one value. Only 8 of those were measured from a clean face, and there rev-vdW-DF2 was off by 0.4 eV (56%). The tilts of 22 were off by 23° (109%), mostly too large. The thicknesses of 13 were off by 18%, and the densities of 18 by 19%, both mostly too small. The energies are unchecked. A second, harder search of 55 random layers found a packing over 0.1 eV lower for 3 of them, by up to 0.3 eV (16%). It moved their changes of work function, which depend strongly on the packing, by about 0.14 eV (12%) on average, and by up to 1.6 eV. Finer k-points moved 16 layers' energies by at most 0.02 eV (0.3% on average). The layer is a perfect crystal with at most three molecules in its cell, on a flat face. So small a cell can space the heads unevenly, which overstates a layer's crowding. A real layer has disordered chains, domains and pinholes, and may rebuild the face, as thiolates do on Cu, Ag and Au by binding adatoms. The search started from the stated form of the head, with acidic protons free to move, so another form may be lower. No barrier to forming the layer, or to its falling apart, was calculated. The energies leave out the entropy that a gas loses on binding, and any solvent, so they don't by themselves say which density forms. ", "face": {"name": "bare β-Ga₂O₃(010)", "made": "The slab was cut from the bulk crystal, with 6 planes, of which the lowest 2 are held. Its back is bare and relaxed. It keeps the lattice constants of r²SCAN+rVV10, and was relaxed again in each layer's own cell.", "known_error": "The values are for the face as it was prepared, unless a doubt says otherwise. "}, "molecule": {"formula": "C₁₂H₂₆O", "smiles": "OCCCCCCCCCCCC", "R": "dodecyl"}, "equation": "R–OH → RO* + H*", "notation": "* marks what is on the face, and a negative energy is downhill from the clean face and the gas. The H* is on one of the face's anions. A tilt is from the face's normal, and the thickness runs from the clean face's highest atom to each molecule's highest, both other than H, and is averaged over the cell's molecules. The change of work function is that of the vacuum level over the face, against that under the slab. It leaves out band bending.", "layers": [{"molecules_per_nm²": 4.37, "area_per_molecule_Å²": 22.9, "molecules_in_the_cell": 3, "k_points": "2×3", "energy_per_area_in_rev-vdW-DF2_eV_per_nm²": -11.7, "tilt_of_each_tail_degrees": [36, 36, 47], "thickness_Å": 13.0, "gauche_bonds_within_the_cell's_tails": 0, "each_molecule's_bonds_to_the_face_Å": ["O–Ga 1.92", "O–Ga 1.94, O–Ga 1.95", "O–Ga 1.89"], "packings_relaxed_with_the_potential": 463, "DFT's_other_packings_above_it_eV_per_molecule": [0.0, 0.01, 0.16, 0.26]}, {"molecules_per_nm²": 2.91, "area_per_molecule_Å²": 34.4, "molecules_in_the_cell": 2, "k_points": "2×3", "energy_per_area_in_rev-vdW-DF2_eV_per_nm²": -8.4, "tilt_of_each_tail_degrees": [59, 60], "thickness_Å": 9.7, "gauche_bonds_within_the_cell's_tails": 0, "each_molecule's_bonds_to_the_face_Å": ["O–Ga 1.88", "O–Ga 1.92, O–Ga 2.01"], "packings_relaxed_with_the_potential": 415, "DFT's_other_packings_above_it_eV_per_molecule": [0.04, 0.09, 0.09, 0.15]}, {"molecules_per_nm²": 1.46, "area_per_molecule_Å²": 68.7, "molecules_in_the_cell": 1, "k_points": "2×3", "energy_per_area_in_rev-vdW-DF2_eV_per_nm²": -4.9, "tilt_of_each_tail_degrees": [77], "thickness_Å": 5.7, "gauche_bonds_within_the_cell's_tails": 0, "each_molecule's_bonds_to_the_face_Å": ["O–Ga 1.83"], "packings_relaxed_with_the_potential": 219, "DFT's_other_packings_above_it_eV_per_molecule": [0.15, 0.16, 0.26], "notes_on_the_results": {"doubts": ["One of the face's O has moved by 2.1 Å under the layer, and the values include that change of the face."]}}], "between_the_densities": {"molecules_per_nm²_with_the_lowest_energy_per_molecule": {"rev-vdW-DF2": 1.46, "r²SCAN+rVV10": 1.46, "optB88-vdW": 1.46, "BEEF-vdW": 1.46}, "one_density_is_within_0.05_eV_of_the_lowest_in_every_method": true, "energy_of_each_added_molecule_eV": {"from 1.46 to 2.91 per nm²": {"rev-vdW-DF2": -2.4, "optB88-vdW": -2.8, "BEEF-vdW": -1.7}, "from 2.91 to 4.37 per nm²": {"rev-vdW-DF2": -2.3, "r²SCAN+rVV10": -2.5, "optB88-vdW": -2.8, "BEEF-vdW": -1.7}}, "note": "An added molecule's energy is a small difference between two layers, which magnifies their errors several times."}, "structure_of_one_layer": {"molecules_per_nm²": 4.37, "cell_Å": [[2.884, 11.854, 0.0], [-5.797, 0.0, 0.0], [0.0, 0.0, 42.0]], "atoms_Å": ["Ga -2.88 7.38 1.37 held", "Ga -0.05 4.48 1.37 held", "Ga 1.46 10.06 1.40 held", "Ga -4.38 1.80 1.40 held", "O -1.26 7.88 1.00 held", "O -1.66 3.98 1.00 held", "O 1.37 8.22 1.04 held", "O -4.30 3.64 1.04 held", "O -4.34 0.07 1.01 held", "O 1.42 11.79 1.01 held", "Ga -1.46 0.98 2.49 held", "Ga -1.47 10.88 2.49 held", "Ga -2.79 4.06 2.47 held", "Ga -0.13 7.80 2.47 held", "O 0.07 2.01 2.72 held", "O -2.99 9.85 2.72 held", "O -2.98 2.07 2.68 held", "O 0.05 9.79 2.68 held", "O 0.10 5.85 2.57 held", "O -3.03 6.01 2.57 held", "Ga -2.92 6.95 4.20", "Ga -0.01 4.91 4.20", "Ga 1.55 9.96 4.27", "Ga -4.48 1.90 4.27", "O -1.30 7.80 4.10", "O -1.63 4.05 4.10", "O 1.31 7.99 4.14", "O -4.24 3.87 4.15", "O -4.32 -0.01 4.15", "O -1.49 0.02 4.14", "Ga -1.49 1.01 5.70", "Ga -1.44 10.85 5.71", "Ga -2.81 4.02 5.65", "Ga -0.11 7.84 5.64", "O 0.10 1.94 5.80", "O -3.03 9.93 5.79", "O -3.05 2.06 5.72", "O 0.11 9.80 5.71", "O 0.05 5.94 5.72", "O -2.99 5.92 5.71", "Ga -2.96 6.88 7.29", "Ga 0.03 5.01 7.33", "Ga 1.60 9.91 7.35", "Ga -4.55 1.95 7.36", "O -1.39 7.82 7.16", "O -1.55 4.06 7.18", "O 1.35 7.96 7.20", "O -4.28 3.90 7.25", "O -1.40 11.87 7.30", "O -1.53 -0.01 7.29", "Ga -1.79 0.99 8.80", "Ga -1.17 10.83 8.81", "Ga -2.64 4.01 8.71", "Ga -0.32 7.81 8.70", "O -0.10 1.77 8.94", "O -2.88 10.12 8.95", "O -3.16 2.20 8.69", "O 0.20 9.62 8.66", "O 0.20 6.03 8.88", "O -3.13 5.85 8.89", "O 4.11 8.14 10.00", "C 4.20 8.12 11.41", "C 5.62 8.33 11.93", "C 5.66 8.45 13.46", "C 7.07 8.54 14.03", "C 7.10 8.70 15.55", "C 8.52 8.72 16.13", "C 8.56 8.92 17.64", "C 9.97 8.86 18.22", "C 10.01 9.04 19.74", "C 11.42 8.95 20.33", "C 11.46 9.08 21.85", "C 12.88 8.99 22.42", "H 3.81 7.16 11.80", "H 3.54 8.92 11.82", "H 6.04 9.24 11.47", "H 6.26 7.49 11.60", "H 5.14 7.57 13.91", "H 5.08 9.33 13.77", "H 7.64 7.63 13.75", "H 7.61 9.38 13.56", "H 6.53 7.89 16.02", "H 6.58 9.64 15.83", "H 9.11 9.52 15.64", "H 9.03 7.77 15.87", "H 8.09 9.89 17.90", "H 7.93 8.15 18.13", "H 10.43 7.89 17.96", "H 10.60 9.63 17.74", "H 9.37 8.28 20.22", "H 9.56 10.02 20.01", "H 12.06 9.74 19.87", "H 11.88 7.99 20.03", "H 11.00 10.04 22.15", "H 10.83 8.29 22.30", "H 13.34 8.02 22.18", "H 12.88 9.10 23.52", "H 13.53 9.78 22.00", "O 0.02 11.79 10.02", "C -0.06 12.15 11.42", "C 1.34 12.04 12.02", "C 1.39 12.29 13.52", "C 2.81 12.20 14.09", "C 2.88 12.43 15.60", "C 4.31 12.36 16.16", "C 4.37 12.57 17.67", "C 5.79 12.54 18.23", "C 5.84 12.71 19.75", "C 7.26 12.71 20.32", "C 7.31 12.87 21.84", "C 8.74 12.89 22.39", "H -0.76 11.45 11.91", "H -0.46 13.18 11.52", "H 2.00 12.77 11.50", "H 1.73 11.03 11.79", "H 0.74 11.57 14.05", "H 0.97 13.30 13.75", "H 3.23 11.20 13.85", "H 3.46 12.93 13.57", "H 2.25 11.69 16.11", "H 2.44 13.42 15.84", "H 4.94 13.12 15.65", "H 4.76 11.38 15.90", "H 3.90 13.54 17.93", "H 3.76 11.80 18.17", "H 6.28 11.58 17.96", "H 6.40 13.33 17.75", "H 5.25 11.91 20.23", "H 5.34 13.66 20.03", "H 7.85 13.52 19.85", "H 7.77 11.77 20.04", "H 6.79 13.81 22.12", "H 6.74 12.05 22.31", "H 9.27 11.96 22.15", "H 8.75 13.01 23.49", "H 9.32 13.72 21.96", "O -1.49 3.64 10.17", "C -1.07 4.50 11.22", "C 0.06 3.83 12.00", "C 0.76 4.75 12.99", "C 1.78 4.00 13.85", "C 2.61 4.92 14.76", "C 3.64 4.17 15.60", "C 4.46 5.08 16.51", "C 5.50 4.34 17.35", "C 6.32 5.26 18.26", "C 7.35 4.53 19.11", "C 8.20 5.47 19.97", "C 9.23 4.74 20.83", "H -1.93 4.71 11.91", "H -0.73 5.46 10.81", "H 0.80 3.46 11.27", "H -0.34 2.94 12.52", "H 0.02 5.24 13.65", "H 1.27 5.56 12.44", "H 1.26 3.25 14.47", "H 2.47 3.44 13.19", "H 1.93 5.48 15.43", "H 3.12 5.68 14.14", "H 4.33 3.62 14.92", "H 3.14 3.39 16.21", "H 4.96 5.85 15.90", "H 3.77 5.62 17.19", "H 5.00 3.56 17.96", "H 6.19 3.79 16.68", "H 5.63 5.81 18.93", "H 6.82 6.02 17.64", "H 8.02 3.93 18.45", "H 6.84 3.79 19.76", "H 8.71 6.19 19.30", "H 7.53 6.07 20.61", "H 8.74 4.07 21.55", "H 9.85 5.45 21.40", "H 9.91 4.12 20.21", "H -0.31 2.61 9.47", "H -4.19 5.92 9.05", "H -2.65 9.23 9.43"]}, "run_times": ["rev-vdW-DF2 relaxation of a molecule in VASP, with the learned potential PET-MAD-S choosing the steps, 2 runs (39 atoms): 307 to 348 s each on 32 vCPUs (AMD EPYC).", "single points of a molecule in VASP, in rev-vdW-DF2, optB88-vdW, BEEF-vdW (39 atoms): 486 s on 32 vCPUs (AMD EPYC).", "single points of a molecule in VASP, in r²SCAN+rVV10 (39 atoms): 448 s on 32 vCPUs (AMD EPYC).", "search over packings with the learned potential PET-MAD-S and D3, 13 runs (78 to 177 atoms): 497 to 2,232 s each on 32 vCPUs (AMD EPYC, Intel Xeon).", "rev-vdW-DF2 relaxation in VASP, with the learned potential PET-MAD-S choosing the steps, 18 runs (60 to 177 atoms): 527 to 1,877 s each on 32 vCPUs (AMD EPYC, Intel Xeon).", "single points in VASP, in rev-vdW-DF2, optB88-vdW, BEEF-vdW, 4 runs (60 to 177 atoms): 964 to 1,358 s each on 32 vCPUs (AMD EPYC, Intel Xeon).", "single points in VASP, in r²SCAN+rVV10, 4 runs (60 to 177 atoms): 2,322 to 5,415 s each on 32 vCPUs (AMD EPYC, Intel Xeon).", "single points in VASP, in rev-vdW-DF2, with spin, 3 runs (99 to 177 atoms): 648 to 1,405 s each on 32 vCPUs (AMD EPYC, Intel Xeon).", "search over packings with the learned potential PET-MAD-S and D3, 7 runs (69 to 99 atoms): 211 to 801 s each on 16 vCPUs (AMD EPYC, Intel Xeon)."]}